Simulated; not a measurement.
{"formula": "Ti6Ge2As", "space_group": "P-62m", "property": "plasma frequency and Fermi velocity", "method": {"name": "r²SCAN", "program": "The DFT code and BoltzTraP2 26.3.1", "known_error": "In our tests on 28 metals, its plasma frequencies missed the measured ones by 13% in the median and were mostly too high, most of all in the magnets Fe and FeSn, at 1.7 and 2.6 times the measured."}, "notes": ["BoltzTraP2 interpolated the bands from 140 irreducible k-points. The sums over the Fermi surface are at 300 K, without spin–orbit coupling. The plasma frequency is Drude's, unscreened. All electrons are taken to have one mean free path λ, which isn't calculated. Correlations that make electrons heavier are left out."], "values": {"plasma_frequency_eV": 2.22, "rms_fermi_velocity_1e5_m_per_s": 2.98, "resistivity_times_mean_free_path_1e-16_ohm_m2": 30.9, "lowest_plasma_frequency_eV": 1.6, "highest_plasma_frequency_eV": 3.1, "resistivity_times_mean_free_path_along_best_axis_1e-16_ohm_m2": 15.8, "resistivity_times_mean_free_path_along_worst_axis_1e-16_ohm_m2": 59.0}, "structure": {"cell": {"a": 6.875, "c": 3.546}, "sites": [["Ti", "3f", 0.2575, 0, 0], ["Ti", "3g", 0.5972, 0, 0.5], ["Ge", "2c", "1/3", "2/3", 0], ["As", "1b", 0, 0, 0.5]], "relaxed_in": "r²SCAN", "starting_structure": "a guess, made by putting other elements into a known structure and scaling its cell"}, "ground_state": {"method": "r²SCAN", "program": "dft", "energy_above_hull_meV_per_atom": 0, "magnetic_order": "none"}, "notes_on_the_results": {"notes": ["The plasma frequency is 1.60 eV in the ab plane and 3.10 along c, with a root mean square of 2.22. On their own k-mesh, these sums have 0.34 states per eV and atom at the Fermi level.", "The resistivity times λ is 59.0 × 10⁻¹⁶ Ω m² in the ab plane and 15.8 along c, with a harmonic mean of 30.9."]}, "run_times": {"this_property": ["r²SCAN single point with band energies, 2 runs (9 atoms, 396 k-points): 19 s (bands at 56 k-points) and 30 s (bands at 140 k-points) on 4 vCPUs.", "r²SCAN single point with band energies (9 atoms, 396 k-points, bands at 320 k-points): 18 s on 16 vCPUs (AMD EPYC).", "BoltzTraP2, band interpolation and Boltzmann transport, 2 runs (9 atoms, 8 bands): 3 s (56 irreducible k-points) and 3 s (140 irreducible k-points) on 4 vCPUs (Intel Xeon).", "Together these used 8.5 vCPU-minutes."]}}